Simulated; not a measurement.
{"formula": "Hf4Ru3Ir", "space_group": "I4/mmm", "property": "orbital make-up of the electronic states", "method": {"name": "r²SCAN, with Löwdin's projections of the states", "program": "our DFT code", "known_error": "In our tests on 61 crystals, our DFT code and VASP agreed within 0.05 eV on a centre and 1 point on a share nine times in ten, but another choice of orbitals often changes a share by 10 to 60% of itself, and typically moves a centre by 0.1 eV, or by 0.3 for an early metal's d and 0.7 for a metal's p."}, "notes": ["Our DFT code projects the states on free atoms' orbitals, made orthogonal by Löwdin's method, and our own script averages over energy, so counts and shares are approximate.", "A shell's centre is the mean energy of the middle 80% of its filled states, over all its element's atoms, and its marks are the means around their 10% and 90% points. Its count includes its share of the bonds, so a formally empty shell has one too.", "Energies are from the Fermi level, and states are counted down to −12 eV, or −17 for Hf 5d. A shell may have gaps between its marks, so its centre is a mean and needn't be a level. Weight in a distant band can pull a mark far out, and the centre too.", "Densities of states are of both spins, and are converged to about 5%, except beside narrow peaks and in dips. Those at the Fermi level are averaged over about 0.1 eV, so beside a steep edge they take in its tail.", "The rest of the states lies in shells that aren't named, such as most elements' outer s, or in no orbital, as between the atoms. Most metals' empty p shells aren't projected on, so their neighbours' counts and shares take in part of that weight.", "These states are calculated without spin–orbit coupling, which would split Hf 5d and Ir 5d."], "caution": "The crystal's structure or ground state is in some doubt; see the notes after the results.", "structure": {"cell": {"a": 4.591, "c": 12.881}, "sites": [["Hf", "8g", 0, 0.5, 0.1256], ["Ru", "2a", 0, 0, 0], ["Ru", "4e", 0, 0, 0.2499], ["Ir", "2b", 0, 0, 0.5]], "relaxed_in": "r²SCAN", "starting_structure": "a guess, made by putting other elements into another crystal's structure, and relaxing or resizing it with learned potentials"}, "values": {"filled_shells": {"Hf 5d": {"electrons_per_atom": 2.9, "centre_eV": -3.52, "lower_mark_eV": -5.4, "upper_mark_eV": -1.4}, "Ru 4d": {"electrons_per_atom": 7.4, "centre_eV": -3.17, "lower_mark_eV": -4.9, "upper_mark_eV": -1.9}, "Ir 5d": {"electrons_per_atom": 7.9, "centre_eV": -4.05, "lower_mark_eV": -5.4, "upper_mark_eV": -2.3}}, "states_at_the_fermi_level_per_eV_per_atom": 0.42, "mean_states_per_eV_per_atom_in_ranges_from_the_fermi_level": {"−1.5 to 0 eV": 0.24, "−0.3 to 0 eV": 0.33, "0 to 0.3 eV": 0.63, "0 to 1.5 eV": 1.04}, "shares_at_the_fermi_level_percent": {"Ru 4d": 39, "Hf 5d": 36, "Ir 5d": 14, "the rest": 10}, "states_at_the_fermi_level_per_eV_per_atom_of_its_element": {"Hf 5d": 0.31, "Ru 4d": 0.44, "Ir 5d": 0.48}}, "ground_state": {"method": "r²SCAN", "program": "our DFT code", "energy_above_hull_meV_per_atom": 28, "magnetic_order": "ferromagnetic", "kind_of_order_is_decided_in_this_method": false}, "notes_on_the_results": {"notes": ["Within 1.5 eV of the Fermi level the density of states, per eV and atom and averaged over about 0.1 eV, is highest (1.40) at +1.45 eV. Within 1.5 eV of the Fermi level it is lowest (0.16) at −0.50 eV.", "The remaining notes are on the crystal's structure and ground state.", "The magnetic order is undecided, since the lowest states are too close to rank with confidence. DFT often gives a metal weak moments that the real one lacks, so this one's may not be real."]}, "run_times": {"this_property": ["Our DFT code, r²SCAN single point with density of states, 2 runs (8 atoms, 15×15×15 k-mesh for the density of states, spin-polarised): 46 s (8×8×8 k-mesh) and 85 s (13×13×13 k-mesh) on 16 vCPUs (AMD EPYC)."]}}